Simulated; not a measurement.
{"formula": "Ba5Sn2As", "space_group": "I4/mcm", "property": "magnetic ground state among collinear orders", "method": {"name": "r²SCAN", "program": "dft", "known_error": "On metals with no moment on V to Ni or in an f shell in our tests, it told rightly whether a magnet has a net moment or is an antiferromagnet in 4 of 7, gave moments to 7 of 18 that have no magnetic order, and made weak magnets' moments several times too large. Its competing phases and elements may have used any of our builds. Put on one zero, their energies agreed within 0.13 meV per atom in nine of ten, but about one magnetic run in fifty ended in another state."}, "notes": ["The moments are spins alone, and a site's is that within a sphere whose radius is about 0.4 of its atom's shortest bond.", "A label such as Ba2 counts that element's sites, in the structure's order.", "The values with spin–orbit coupling rest on a further run, with no atom moved and the spins started along c. All the others leave it out.", "The polarisation is averaged over about 0.1 eV."], "caution": "Some of these results are doubtful; see the notes after them.", "values": {"magnetic_order": "ferromagnetic", "kind_of_order_is_decided_in_this_method": false, "net_moment_μB_per_formula_unit": 0.99, "magnetisation_T": 0.035, "site_moments_μB": {"Ba2": 0.06}, "spin_polarisation_at_fermi_level_percent": 68, "whole_band_gap_of_the_insulating_spin_eV": 0.28, "with_spin_orbit": {"net_spin_moment_μB_per_formula_unit": 0.99}, "without_it_on_the_same_k_points": {"net_spin_moment_μB_per_formula_unit": 0.99}, "list_of_orders": [{"order": "parallel spins", "energy_meV_per_magnetic_atom": 0}, {"order": "no moments", "energy_meV_per_magnetic_atom": 44}]}, "structure": {"cell": {"a": 8.994, "c": 16.233}, "sites": [["Ba", "4c", 0, 0, 0], ["Ba", "16l", 0.1754, 0.6754, 0.1488], ["Sn", "8h", 0.3842, 0.8842, 0], ["As", "4a", 0, 0, 0.25]], "relaxed_in": "r²SCAN", "starting_structure": "a guess, made by putting other elements into a known structure and scaling its cell"}, "ground_state": {"method": "r²SCAN", "program": "dft", "energy_above_hull_meV_per_atom": 77}, "notes_on_the_results": {"notes": ["By their coarse meshes of k-points, the list's energies can be several meV off.", "The magnetic order is undecided, since a rougher run with opposed spins, which are slight within the atomic spheres, ended near or below parallel spins and wasn't followed up. The values are for the lowest of the other states. DFT often gives a metal weak moments that the real one lacks, so this one's may not be real.", "No state is clearly lower than this one, of those found from seven collinear starts. The list's distances and energies, per magnetic atom, are from rougher runs with fewer k-points, on the structure relaxed from parallel spins. With the two compared states relaxed and with the full k-points, the best other state lies 43 meV per magnetic atom higher. Most of the moment lies outside the spheres of the atoms that count as magnetic, so these energies aren't couplings between those atoms' spins. One rougher run, whose opposed spins are slight within the atomic spheres, ended 1.0 meV per magnetic atom below parallel spins, and isn't counted among the other states. So parallel spins may lead by less or not at all. The atoms that count as magnetic here are 4/5 of the Ba.", "It is a half-metal, with its gap in the minority spin. The polarisation's average reaches an edge of that gap, so the polarisation isn't a half-metal's 100% in the other spin, and the crystal may only be near one."]}}